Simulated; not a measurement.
{"series": "Ordered monolayers: R = biphenyl-4-yl; bare Pt(111); 3.75 molecules per nm²", "what_changes": "the head", "about": "These values are gathered from the members' own records, and the series may have further members that aren't given here. A pair of members is compared in the methods that have both. The methods disagree on it if two put it in opposite orders, each by more than any stated margin, and it's otherwise too close to tell if one is within that margin. Signs are counted likewise. A percentage is null where the mean size is within the margin. Agreement between methods doesn't show that they're right.", "quantities": [{"quantity": "the energy of the equation, per molecule, in eV", "methods_and_checks": ["Plane-wave PAW DFT in VASP 6.6.1, at 0 K with no vibrations. rev-vdW-DF2 relaxed the structures, and r²SCAN+rVV10, optB88-vdW and BEEF-vdW are single points on those. These calculations missed our marks against measured monolayers, as their changes of work function are off by 69 to 87%, mostly too negative, and their energies are unchecked. A second, harder search of 55 random layers found a packing over 0.1 eV lower for 3 of them, by up to 0.3 eV (16%). It moved their changes of work function, which depend strongly on the packing, by about 0.14 eV (12%) on average, and by up to 1.6 eV."], "members": [{"member": "R–COOH → RCOO* + ½ H₂", "rev-vdW-DF2": -0.78, "r²SCAN+rVV10": -0.96, "optB88-vdW": -1.09, "BEEF-vdW": -0.37}, {"member": "R–PO(OH)₂ → RPO₃H* + ½ H₂", "rev-vdW-DF2": -1.48, "r²SCAN+rVV10": -1.7, "optB88-vdW": -1.83, "BEEF-vdW": -0.93}, {"member": "R–SH → RS* + ½ H₂", "rev-vdW-DF2": -2.12, "r²SCAN+rVV10": -2.38, "optB88-vdW": -2.28, "BEEF-vdW": -1.33}], "agreement": {"margin": 0.1, "all methods": {"on_each_member's_sign": {"agree": 3, "disagree": 0}, "on_each_pair's_order": {"agree": 3, "disagree": 0}}, "r²SCAN+rVV10 against rev-vdW-DF2": {"on_each_member's_sign": {"agree": 3, "disagree": 0}, "on_each_pair's_order": {"agree": 3, "disagree": 0}, "mean_difference": -0.22, "mean_absolute_difference_as_percent_of_the_mean_size": 15.1, "mean_absolute_difference_in_changes_between_members_as_percent_of_their_mean_size": 6.0}, "optB88-vdW against rev-vdW-DF2": {"on_each_member's_sign": {"agree": 3, "disagree": 0}, "on_each_pair's_order": {"agree": 3, "disagree": 0}, "mean_difference": -0.273, "mean_absolute_difference_as_percent_of_the_mean_size": 18.7, "mean_absolute_difference_in_changes_between_members_as_percent_of_their_mean_size": 14.2}, "BEEF-vdW against rev-vdW-DF2": {"on_each_member's_sign": {"agree": 3, "disagree": 0}, "on_each_pair's_order": {"agree": 3, "disagree": 0}, "mean_difference": 0.583, "mean_absolute_difference_as_percent_of_the_mean_size": 40.0, "mean_absolute_difference_in_changes_between_members_as_percent_of_their_mean_size": 28.4}}}, {"quantity": "the change of work function, in eV", "methods_and_checks": ["Plane-wave PAW DFT in VASP 6.6.1, at 0 K with no vibrations. rev-vdW-DF2 relaxed the structures, and r²SCAN+rVV10, optB88-vdW and BEEF-vdW are single points on those. These calculations missed our marks against measured monolayers, as their changes of work function are off by 69 to 87%, mostly too negative, and their energies are unchecked. A second, harder search of 55 random layers found a packing over 0.1 eV lower for 3 of them, by up to 0.3 eV (16%). It moved their changes of work function, which depend strongly on the packing, by about 0.14 eV (12%) on average, and by up to 1.6 eV."], "members": [{"member": "R–COOH → RCOO* + ½ H₂", "rev-vdW-DF2": -1.98, "r²SCAN+rVV10": -1.99, "optB88-vdW": -1.94, "BEEF-vdW": -1.82}, {"member": "R–PO(OH)₂ → RPO₃H* + ½ H₂", "rev-vdW-DF2": -2.03, "r²SCAN+rVV10": -2.01, "optB88-vdW": -1.98, "BEEF-vdW": -1.83}, {"member": "R–SH → RS* + ½ H₂", "rev-vdW-DF2": -2.0, "r²SCAN+rVV10": -1.99, "optB88-vdW": -1.97, "BEEF-vdW": -1.84}], "agreement": {"margin": 0.3, "all methods": {"on_each_member's_sign": {"agree": 3, "disagree": 0}, "on_each_pair's_order": {"agree": 0, "disagree": 0, "too_close_to_tell": 3}}, "r²SCAN+rVV10 against rev-vdW-DF2": {"on_each_member's_sign": {"agree": 3, "disagree": 0}, "on_each_pair's_order": {"agree": 0, "disagree": 0, "too_close_to_tell": 3}, "mean_difference": 0.00667, "mean_absolute_difference_as_percent_of_the_mean_size": 0.7, "mean_absolute_difference_in_changes_between_members_as_percent_of_their_mean_size": null}, "optB88-vdW against rev-vdW-DF2": {"on_each_member's_sign": {"agree": 3, "disagree": 0}, "on_each_pair's_order": {"agree": 0, "disagree": 0, "too_close_to_tell": 3}, "mean_difference": 0.04, "mean_absolute_difference_as_percent_of_the_mean_size": 2.0, "mean_absolute_difference_in_changes_between_members_as_percent_of_their_mean_size": null}, "BEEF-vdW against rev-vdW-DF2": {"on_each_member's_sign": {"agree": 3, "disagree": 0}, "on_each_pair's_order": {"agree": 0, "disagree": 0, "too_close_to_tell": 3}, "mean_difference": 0.173, "mean_absolute_difference_as_percent_of_the_mean_size": 8.7, "mean_absolute_difference_in_changes_between_members_as_percent_of_their_mean_size": null}}}]}